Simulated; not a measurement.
{"material": "P-3m1 Ta₂C(01-11) on P6₃/mmc AgAlO₂(10-10)", "family": "metals on semiconductors and insulators", "design": {"substrate": "AgAlO2", "film": "Ta2C", "fit": 1}, "method": "One abrupt interface between two stoichiometric slabs in vacuum, at 0 K, with the film strained to the substrate. Indices are on the axes of each space group's standard setting. Each crystal was relaxed beforehand in r²SCAN+rVV10 in VASP. The learned potential PET-MAD ranked its faces and endings, and with D3 chose the arrangement, and but for magnetic metals and some other magnets set the film's thinning and inner displacements and each slab's far face, which DFT holds as they are. r²SCAN+rVV10 in our DFT code (PAW, 480 eV, dipole correction) relaxed up to 6 Å on each side of the interface, and the same atoms of each slab alone, for up to three pairs of endings. The values are those of the pair with the highest work of separation less the cost of its two cuts, which is the potential's less what the bare slabs gain in DFT. Band edges are those of the unstrained bulk crystals in HSE06, plus any spin–orbit shift from r²SCAN in VASP, lined up by the atoms' potentials in each slab's middle, and followed to the interface along any field there.", "check_against_measurements": {"summary": "The barriers were compared with published measurements on 249 pairs, whatever face was measured and with a pair's two barriers related by its measured gap, and were 0.45 eV off for electrons and 0.53 for holes (root mean square), with the largest misses on wide gaps. Their differences between two substrates under one metal beat predicting none, though for electrons only narrowly without the gaps of over 5 eV, but those between two metals on one substrate didn't: they were 0.44 eV off against 0.38, though 70% of those measured at 0.2 eV or more had the right sign. The works were compared with those of 62 pairs, mostly from liquid drops on ceramics or glass and then raised by 28% (the median by which the solid metals' calculated surface energies exceed their liquids' measured surface tensions), and were 0.76 J/m² too high on average, most of all on nitrides, SiC and diamond, and their differences were worse than predicting none (1.04 against 0.54 J/m²). The dipole is unchecked. Where two metals' barriers were calculated to differ by 0.65 eV or more, the measured difference was typically a third of that, so a ranking of metals is the calculation's, and may not hold in real contacts. The 25 electron barriers that were calculated at 0.6 eV or less, with 1.5 eV or more for holes, were 0.5 eV too low on average. About a fifth of the library was added after this comparison: most of its magnets, ordered alloys and semimetals, every crystal of over 24 atoms, and those with Pr, Nd or a noble gas. Eleven electron barriers with those metals, seven of them Cr's, were then 0.77 eV off, or 0.43 without Cr on BN, which was 2.2 eV too low. Three more were stopped unfinished.", "properties": {"electron barrier": {"bar": "missed, with an error in a change of substrate of 0.63 eV, against a bar of 0.40 and 1.31 for predicting no change", "least_change_taken_as_resolved": "0.65 eV"}, "hole barrier": {"bar": "missed, with an error in a change of substrate of 0.80 eV, against a bar of 0.40 and 1.71 for predicting no change", "least_change_taken_as_resolved": "0.8 eV"}}, "failed": {"a barrier's change between two metals on one substrate": "an error of 0.44 eV, against a bar of 0.40 and 0.38 for predicting no change", "work of separation": "an error in a change of 1.04 J/m², against a bar of 0.45 and 0.54 for predicting no change"}}, "known_limit": "Against measurements of liquid metals on crystals with a gap, this method's works of separation did worse than predicting no change. They are those of ideal, clean faces, and can be many times the measured ones, above all on diamond, SiC and nitrides.", "warnings": ["Nothing tests how far the two crystals would react in time, or whether this interface could be grown. Other faces, endings or oxygen contents can give very different values."], "caution": "Some of these results are doubtful; see the notes after them.", "substrate": {"formula": "AgAlO2", "space_group": "P6_3/mmc", "lattice_lengths_A": [2.869, 2.869, 12.224], "face": "(10-10)", "cells_in_the_ending": 1, "outer_planes_before_relaxing": "AgO₂, Al₂ at 0.8 Å, AgO₂ at 1.7 Å, AgO₂ at 2.5 Å", "on_the_relaxed_bare_face": "each element's outermost atom lies at a depth of 0.0 Å for Ag, 0.2 Å for O and 1.0 Å for Al", "hse06_gap_eV": 2.88, "r2scan_rvv10_gap_without_spin_orbit_coupling_eV": 1.92, "spin_orbit_coupling_included": true, "bare_ionisation_energy_eV": 6.54, "bare_electron_affinity_eV": 3.66}, "film": {"formula": "Ta2C", "space_group": "P-3m1", "lattice_lengths_A": [3.103, 3.103, 4.935], "face": "(01-11)", "cells_in_the_ending": 1, "outer_planes_before_relaxing": "TaC, Ta at 0.4 Å, TaC at 2.5 Å, Ta at 2.7 Å", "on_the_relaxed_bare_face": "each element's outermost atom lies at a depth of 0.0 Å for C and 0.1 Å for Ta", "note": "The lattice lengths are the unstrained crystal's, and the bare levels the strained film's.", "bare_work_function_eV": 4.52}, "fit": "4 cells of Ta₂C(01-11) on 2 of AgAlO₂(10-10), with [1-213] along [1-210], in 70.1 Å² and 188 atoms; the film is strained by +2.8% and −2.1% in the plane and +0.0% along its normal", "values": {"electron_barrier_eV": 0.51, "hole_barrier_eV": 2.36, "work_of_separation_J_per_m2": 2.06, "shortest_distance_across_A": 2.13, "interface_dipole_eV": 0.35}, "standard_errors": {}, "definitions": {"electron_barrier_eV": "The substrate's conduction edge less the Fermi level.", "hole_barrier_eV": "The Fermi level less the substrate's valence edge.", "work_of_separation_J_per_m2": "The energy to part the interface into two relaxed slabs, with the film still strained.", "shortest_distance_across_A": "The shortest distance between an atom of the substrate and one of the film.", "interface_dipole_eV": "How far joining raises the film's levels against the substrate's, from where a common vacuum level puts them."}, "search": ["the learned potential PET-MAD, with D3's dispersion, relaxed 32 placings, and has a work of separation of 2.34 J/m² for this one", "AgAlO₂ ends, before relaxing and in one cell of its face, in AgO₂, Al₂ at 0.8 Å, AgO₂ at 1.7 Å, AgO₂ at 2.5 Å", "Ta₂C ends, before relaxing and in one cell of its face, in TaC, Ta at 0.4 Å, TaC at 2.5 Å, Ta at 2.7 Å"], "other_endings": [], "bonding": "shortest distance across 2.13 Å (Ta–O, the film's atom first); contacts within 1.17 times their covalent radii and 0.7 Å of both atoms' shortest: Ta–O 10.0 per nm² at 2.13–2.37 Å, C–Ag 1.4 per nm² at 2.31 Å, Ta–Ag 11.4 per nm² at 2.75–3.17 Å", "structure": {"cell_A": [[-5.738, 0.0, 0.0], [-2.869, -12.224, 0.0], [0.0, 0.0, 44.8]], "symbols": "Ag O O Al Al Ag O O Ag O O Al Al Ag O O Ag O O Al Al Ag O O Ag O O Al Al Ag O O Ag O O Al Al Ag O O Ag O O Al Al Ag O O Ag O O Al Al Ag O O Ag O O Al Al Ag O O Ag O O Al Al Ag O O Ag O O Al Al Ag O O Ag O O Al Al Ag O O Ag O O Al Al Ag O O Ag O O Al Al Ag O O Ag O O Al Al Ag O O Ag O O Al Al Ag O O Ag O O Al Al Ag O O Ta C Ta Ta C Ta Ta C Ta Ta C Ta Ta C Ta Ta C Ta Ta C Ta Ta C Ta Ta C Ta Ta C Ta Ta C Ta Ta C Ta Ta C Ta Ta C Ta Ta C Ta Ta C Ta Ta C Ta Ta C Ta Ta C Ta Ta C Ta", "substrate_atoms": 128, "positions_from_the_learned_potential_A": [[-5.74, -9.17, 6.93], [-5.74, -11.28, 7.12], [-5.74, -7.07, 7.12], [-4.3, -12.01, 7.95], [-4.3, -6.33, 7.95], [-2.87, -3.06, 8.66], [-2.87, -0.93, 8.66], [-2.87, -5.18, 8.65], [-4.3, -9.17, 9.53], [-4.3, -11.27, 9.64], [-4.3, -7.07, 9.64], [-2.87, -0.02, 10.4], [-5.74, -6.09, 10.4], [-4.3, -3.06, 11.19], [-4.3, -0.97, 11.22], [-4.3, -5.14, 11.22], [-5.74, -9.17, 12.04], [-5.74, -11.28, 12.06], [-5.74, -7.05, 12.06], [-1.43, 0.0, 12.88], [-4.3, -6.11, 12.88], [-2.87, -3.06, 13.71], [-2.87, -0.95, 13.71], [-2.87, -5.16, 13.71], [-4.3, -9.17, 14.54], [-4.3, -11.27, 14.54], [-4.3, -7.07, 14.54], [-2.87, 0.0, 15.37], [-5.74, -6.11, 15.37], [-4.3, -3.06, 16.2], [-4.3, -0.95, 16.2], [-4.3, -5.16, 16.2], [-5.74, -9.17, 17.02], [-5.74, -11.27, 17.02], [-5.74, -7.07, 17.02], [-1.43, 0.0, 17.85], [-4.3, -6.11, 17.85], [-2.87, -3.06, 18.68], [-2.87, -0.95, 18.68], [-2.87, -5.16, 18.68], [-4.3, -9.17, 19.51], [-4.3, -11.27, 19.51], [-4.3, -7.07, 19.51], [-2.87, 0.0, 20.34], [-5.74, -6.11, 20.34], [-4.31, -3.05, 21.14], [-4.34, -0.95, 21.21], [-4.27, -5.15, 21.18], [-5.74, -9.16, 22.09], [-5.8, -11.26, 21.98], [-5.71, -7.05, 22.02], [-4.38, -12.12, 22.81], [-4.21, -6.15, 22.76], [-2.88, -3.01, 23.59], [-2.98, -0.86, 23.76], [-2.77, -5.17, 23.73], [-4.19, -9.23, 25.88], [-4.42, -11.04, 24.37], [-4.14, -7.24, 24.37], [-5.9, -11.92, 25.21], [-5.48, -6.3, 25.06], [-5.76, -3.35, 26.15], [-4.5, -0.21, 26.46], [-4.31, -5.43, 26.08], [-2.87, -9.17, 6.93], [-2.87, -11.28, 7.12], [-2.87, -7.07, 7.12], [-7.17, -12.01, 7.95], [-7.17, -6.33, 7.95], [-5.74, -3.06, 8.66], [-5.74, -0.93, 8.66], [-5.74, -5.18, 8.65], [-7.17, -9.17, 9.53], [-7.17, -11.27, 9.64], [-7.17, -7.07, 9.64], [-5.74, -0.02, 10.4], [-2.87, -6.09, 10.4], [-1.43, -3.06, 11.19], [-1.44, -0.97, 11.22], [-1.43, -5.14, 11.22], [-2.87, -9.17, 12.04], [-2.87, -11.28, 12.06], [-2.87, -7.05, 12.06], [-4.3, 0.0, 12.88], [-7.17, -6.11, 12.88], [-5.74, -3.06, 13.71], [-5.74, -0.95, 13.71], [-5.74, -5.16, 13.71], [-7.17, -9.17, 14.54], [-7.17, -11.27, 14.54], [-7.17, -7.07, 14.54], [-5.74, 0.0, 15.37], [-2.87, -6.11, 15.37], [-1.43, -3.06, 16.2], [-1.43, -0.95, 16.2], [-1.43, -5.16, 16.2], [-2.87, -9.17, 17.02], [-2.87, -11.27, 17.02], [-2.87, -7.07, 17.02], [-4.3, 0.0, 17.85], [-7.17, -6.11, 17.85], [-5.74, -3.06, 18.68], [-5.74, -0.95, 18.68], [-5.74, -5.16, 18.68], [-7.17, -9.17, 19.51], [-7.17, -11.27, 19.51], [-7.17, -7.07, 19.51], [-5.74, 0.0, 20.34], [-2.87, -6.11, 20.34], [-1.44, -3.03, 21.13], [-1.47, -0.95, 21.21], [-1.4, -5.13, 21.18], [-2.86, -9.15, 22.09], [-2.92, -11.25, 21.97], [-2.78, -7.04, 22.0], [-7.25, -12.13, 22.82], [-7.11, -6.08, 22.8], [-5.75, -2.99, 23.56], [-5.85, -0.85, 23.75], [-5.63, -5.17, 23.63], [-7.07, -9.21, 26.03], [-7.32, -11.06, 24.43], [-7.04, -7.01, 24.7], [-3.05, -11.98, 25.23], [-2.84, -6.25, 25.27], [-2.72, -2.97, 26.22], [-1.73, -0.06, 26.4], [-2.17, -6.26, 27.1], [-6.5, -4.01, 37.82], [-4.74, -5.21, 37.87], [-3.67, -3.34, 37.56], [-4.88, -5.26, 35.56], [-3.77, -3.37, 35.44], [-1.93, -4.53, 35.26], [-4.0, -3.43, 33.27], [-2.17, -4.56, 33.07], [-1.05, -2.63, 32.88], [-2.4, -4.6, 30.89], [-1.27, -2.68, 30.73], [-5.18, -3.82, 30.58], [-1.42, -2.68, 28.63], [-0.33, -0.81, 28.5], [-3.69, -5.07, 28.11], [-5.78, -7.07, 37.82], [-4.02, -8.26, 37.87], [-2.95, -6.4, 37.56], [-4.16, -8.32, 35.56], [-3.05, -6.42, 35.44], [-6.96, -7.59, 35.26], [-3.28, -6.49, 33.27], [-7.19, -7.61, 33.07], [-6.07, -5.68, 32.88], [-7.42, -7.66, 30.87], [-6.3, -5.74, 30.7], [-4.48, -6.88, 30.56], [-6.48, -5.75, 28.58], [-5.39, -3.84, 28.38], [-2.89, -8.04, 28.2], [-5.06, -10.12, 37.82], [-3.3, -11.32, 37.87], [-2.23, -9.45, 37.56], [-3.44, -11.37, 35.56], [-2.33, -9.48, 35.44], [-6.24, -10.64, 35.26], [-2.56, -9.55, 33.27], [-6.47, -10.67, 33.07], [-5.35, -8.74, 32.88], [-6.67, -10.72, 30.87], [-5.58, -8.8, 30.69], [-3.75, -9.95, 30.56], [-5.69, -8.85, 28.55], [-4.72, -6.95, 28.36], [-7.83, -11.13, 28.17], [-1.48, -0.96, 37.82], [-5.46, -2.15, 37.87], [-4.38, -0.29, 37.56], [-5.59, -2.21, 35.56], [-4.48, -0.31, 35.44], [-2.65, -1.47, 35.26], [-4.72, -0.38, 33.27], [-2.88, -1.5, 33.07], [-4.63, -11.79, 32.88], [-3.1, -1.52, 30.88], [-4.85, -11.85, 30.69], [-5.89, -0.75, 30.61], [-4.91, -11.87, 28.42], [-3.86, -9.98, 28.34], [-4.35, -1.9, 28.19]], "relaxed_positions_A": [[-5.74, -9.17, 6.93], [-5.74, -11.28, 7.12], [-5.74, -7.07, 7.12], [-4.3, -12.01, 7.95], [-4.3, -6.33, 7.95], [-2.87, -3.06, 8.66], [-2.87, -0.93, 8.66], [-2.87, -5.18, 8.65], [-4.3, -9.17, 9.53], [-4.3, -11.27, 9.64], [-4.3, -7.07, 9.64], [-2.87, -0.02, 10.4], [-5.74, -6.09, 10.4], [-4.3, -3.06, 11.19], [-4.3, -0.97, 11.22], [-4.3, -5.14, 11.22], [-5.74, -9.17, 12.04], [-5.74, -11.28, 12.06], [-5.74, -7.05, 12.06], [-1.43, 0.0, 12.88], [-4.3, -6.11, 12.88], [-2.87, -3.06, 13.71], [-2.87, -0.95, 13.71], [-2.87, -5.16, 13.71], [-4.3, -9.17, 14.54], [-4.3, -11.27, 14.54], [-4.3, -7.07, 14.54], [-2.87, 0.0, 15.37], [-5.74, -6.11, 15.37], [-4.3, -3.06, 16.2], [-4.3, -0.95, 16.2], [-4.3, -5.16, 16.2], [-5.74, -9.17, 17.02], [-5.74, -11.27, 17.02], [-5.74, -7.07, 17.02], [-1.43, 0.0, 17.85], [-4.3, -6.11, 17.85], [-2.87, -3.06, 18.68], [-2.87, -0.95, 18.68], [-2.87, -5.16, 18.68], [-4.3, -9.17, 19.51], [-4.3, -11.27, 19.51], [-4.3, -7.07, 19.51], [-2.87, 0.0, 20.34], [-5.74, -6.11, 20.34], [-4.32, -3.05, 21.16], [-4.33, -0.96, 21.2], [-4.28, -5.15, 21.16], [-5.74, -9.16, 22.1], [-5.8, -11.25, 21.96], [-5.72, -7.06, 21.99], [-4.37, -12.11, 22.81], [-4.22, -6.14, 22.76], [-2.92, -3.0, 23.63], [-2.97, -0.84, 23.75], [-2.79, -5.17, 23.71], [-4.15, -9.21, 25.85], [-4.42, -11.01, 24.33], [-4.16, -7.23, 24.31], [-5.86, -11.89, 25.21], [-5.5, -6.32, 25.03], [-5.7, -3.36, 26.16], [-4.42, -0.19, 26.52], [-4.36, -5.51, 26.1], [-2.87, -9.17, 6.93], [-2.87, -11.28, 7.12], [-2.87, -7.07, 7.12], [-7.17, -12.01, 7.95], [-7.17, -6.33, 7.95], [-5.74, -3.06, 8.66], [-5.74, -0.93, 8.66], [-5.74, -5.18, 8.65], [-7.17, -9.17, 9.53], [-7.17, -11.27, 9.64], [-7.17, -7.07, 9.64], [-5.74, -0.02, 10.4], [-2.87, -6.09, 10.4], [-1.43, -3.06, 11.19], [-1.44, -0.97, 11.22], [-1.43, -5.14, 11.22], [-2.87, -9.17, 12.04], [-2.87, -11.28, 12.06], [-2.87, -7.05, 12.06], [-4.3, 0.0, 12.88], [-7.17, -6.11, 12.88], [-5.74, -3.06, 13.71], [-5.74, -0.95, 13.71], [-5.74, -5.16, 13.71], [-7.17, -9.17, 14.54], [-7.17, -11.27, 14.54], [-7.17, -7.07, 14.54], [-5.74, 0.0, 15.37], [-2.87, -6.11, 15.37], [-1.43, -3.06, 16.2], [-1.43, -0.95, 16.2], [-1.43, -5.16, 16.2], [-2.87, -9.17, 17.02], [-2.87, -11.27, 17.02], [-2.87, -7.07, 17.02], [-4.3, 0.0, 17.85], [-7.17, -6.11, 17.85], [-5.74, -3.06, 18.68], [-5.74, -0.95, 18.68], [-5.74, -5.16, 18.68], [-7.17, -9.17, 19.51], [-7.17, -11.27, 19.51], [-7.17, -7.07, 19.51], [-5.74, 0.0, 20.34], [-2.87, -6.11, 20.34], [-1.45, -3.03, 21.15], [-1.46, -0.94, 21.2], [-1.41, -5.13, 21.17], [-2.87, -9.15, 22.12], [-2.91, -11.24, 21.95], [-2.79, -7.04, 21.99], [-7.25, -12.13, 22.83], [-7.12, -6.08, 22.81], [-5.79, -2.98, 23.59], [-5.84, -0.81, 23.74], [-5.65, -5.19, 23.61], [-7.08, -9.22, 26.07], [-7.3, -11.06, 24.44], [-7.07, -7.02, 24.67], [-3.05, -11.93, 25.22], [-2.88, -6.29, 25.26], [-2.68, -3.01, 26.24], [-1.67, 0.0, 26.39], [-2.18, -6.27, 27.09], [-6.45, -4.02, 37.85], [-4.7, -5.21, 37.89], [-3.62, -3.35, 37.59], [-4.83, -5.27, 35.59], [-3.73, -3.37, 35.47], [-1.89, -4.54, 35.29], [-3.96, -3.44, 33.3], [-2.12, -4.57, 33.1], [-1.01, -2.63, 32.91], [-2.37, -4.63, 30.94], [-1.24, -2.69, 30.77], [-5.14, -3.83, 30.59], [-1.42, -2.71, 28.67], [-0.34, -0.84, 28.51], [-3.69, -5.08, 28.12], [-5.74, -7.07, 37.85], [-3.98, -8.27, 37.89], [-2.91, -6.4, 37.59], [-4.12, -8.32, 35.59], [-3.01, -6.43, 35.47], [-6.91, -7.59, 35.29], [-3.24, -6.5, 33.3], [-7.15, -7.62, 33.1], [-6.03, -5.69, 32.91], [-7.39, -7.69, 30.92], [-6.26, -5.75, 30.75], [-4.43, -6.88, 30.59], [-6.51, -5.79, 28.63], [-5.42, -3.89, 28.39], [-2.89, -8.07, 28.18], [-5.02, -10.13, 37.85], [-3.26, -11.32, 37.89], [-2.19, -9.46, 37.59], [-3.4, -11.38, 35.59], [-2.29, -9.49, 35.47], [-6.2, -10.65, 35.29], [-2.52, -9.55, 33.3], [-6.43, -10.68, 33.1], [-5.31, -8.75, 32.91], [-6.65, -10.74, 30.91], [-5.54, -8.81, 30.74], [-3.7, -9.95, 30.58], [-5.69, -8.88, 28.6], [-4.73, -6.96, 28.41], [-7.86, -11.13, 28.12], [-1.43, -0.96, 37.85], [-5.41, -2.16, 37.89], [-4.34, -0.29, 37.59], [-5.55, -2.21, 35.59], [-4.44, -0.32, 35.47], [-2.61, -1.48, 35.29], [-4.67, -0.39, 33.3], [-2.84, -1.51, 33.1], [-4.59, -11.8, 32.91], [-3.08, -1.54, 30.92], [-4.82, -11.86, 30.72], [-5.86, -0.75, 30.61], [-4.92, -11.89, 28.47], [-3.9, -9.99, 28.36], [-4.36, -1.91, 28.16]], "largest_force_eV_per_A": 0.076}, "notes_on_the_results": {"warnings": ["The joined cell has rearranged, moving an atom of O in AgAlO₂ by 1.6 Å, and another search could end elsewhere.", "The crystals have begun to react or mix, and the values include that. These atoms have lost at least half of their shortest bonds to their own crystal, and are bonded to the other: 1 Ag of AgAlO₂ (from O to C), 1 Ag of AgAlO₂ (from O to Ta) and 1 O of AgAlO₂ (from Ag to Ta)."]}, "run_times": ["structure search with the learned potential PET-MAD and D3 (188 atoms): 729 s on 16 vCPUs (AMD EPYC).", "r²SCAN+rVV10 potentials and edges of a bulk crystal in our DFT code (8 atoms): 3 s on 16 vCPUs (AMD EPYC).", "HSE06 band edges of a bulk crystal in our DFT code (8 atoms): 8 s on 16 vCPUs (AMD EPYC).", "r²SCAN+rVV10 relaxation of a slab in our DFT code, 3 runs (60 to 188 atoms): 84 to 694 s each on 16 vCPUs (Intel Xeon).", "r²SCAN+rVV10 single point of a slab in our DFT code (188 atoms): 368 s on 60 vCPUs (Intel Xeon).", "r²SCAN+rVV10 single point of a slab in our DFT code, 2 runs (60 to 128 atoms): 76 to 206 s each on 16 vCPUs (Intel Xeon)."]}